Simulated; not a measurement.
{"property": "nucleation of a metal on a surface: a small cluster, flat against heaped", "metal": "Pd", "atoms": 6, "substrate": "W(110), with half a layer of O in threefold hollows (2×1)", "series": ["Pd clusters on W(110), with half a layer of O in threefold hollows (2×1), by the number of atoms", "Clusters of 6 atoms on W(110), with half a layer of O in threefold hollows (2×1), by the metal", "Clusters of 6 Pd atoms, by the substrate"], "slab": "The slab was cut from the bulk crystal, with 4 atomic layers. The lowest 2 are held at the bulk's places. Its cell has 72 atoms.", "method": "Plane-wave PAW DFT, with a dipole correction, a 3×3 k-mesh and 0.15 eV of Gaussian smearing, from which the energies are extrapolated to none. r²SCAN+rVV10 (cutoff 570 eV) chose the structures. RPBE (510 eV) and PBEsol (510 eV) relaxed those again wherever they give a value, with no wider search. All are on r²SCAN+rVV10's lattice. In the DFT code each final energy had a search for lower electronic states with collinear spins, which doesn't try every magnetic order. There is no spin–orbit, zero-point or thermal term, and no vibrations were calculated. The free atom is in each method's lowest state, which needn't be the real atom's.", "search": "The learned potentials PET-MAD-S v1.6.0 and PET-OMat-S v1.0.0 (with D3) and a third one relaxed 530 random, grown and altered starts, and any that split or came within 4.3 Å of its periodic image was dropped. r²SCAN+rVV10 at 450 eV on a 2×2 k-mesh shifted off Γ began to relax 24 of their low structures, and went on with 8, of which 4 had the full settings. A potential also chose some of the relaxations' steps, but every structure here ends on DFT's own forces (at most 0.06 eV/Å, or 0.08 in the other relaxed methods).", "definitions": "A cluster is heaped if an atom sits on top of others, or stands over 1.2 Å above one and clearly further from the slab, so an upright one counts. Any other is called flat, and can be tilted, puckered or even three-dimensional. Either may be a saddle. One under which a bond of the slab has parted counts apart, as reacted. Reactions, alloying and defects weren't searched for. But for their difference, the energies are of the lower of flat and heaped, and a positive binding is a gain.", "known_errors": "This method missed our own marks against measurements. In r²SCAN+rVV10, dimers' binding on metals had a median error of 47% (0.09 eV; always guessing the measured median gives 34%), too strong in 6 of 14, with the right sign in 10 of 11 changes over 0.1 eV. Lone atoms' binding, nearly all on metals, had a median error of 26% (0.53 eV; always guessing the measured median gives 15%), too strong in 21 of 26, with the right sign in 48 of 62 changes over 0.1 eV. Whether the flat cluster of six is the lower gave the observed wetting in 50 of 59 pairs, and wrongly said 'wets' in 9 and 'does not wet' in 0, while guessing that metals alone are wetted gets 50. No nitride, silica or passivated face was among these. A search of twice the effort from another seed, on 25 random pairs of this sort, ended over 0.1 eV lower for 8 of 129 structures and as much higher for 1 (by at most 1.2 eV, or 11% of that one's binding against free atoms). It found 6 forms that the first hadn't, and missed 3. With a denser mesh (and a metal one layer thicker) or a wider sheet, the binding per atom of 12 clusters of four against free atoms moved by at most 0.09 eV (2%). Heaped less flat moved by at most 0.11 eV (10% of its mean size), but for one case whose new search missed the lowest heap, by 2.0 eV.", "doubts": ["Bulk Pd is magnetic in r²SCAN+rVV10 and RPBE, which the real metal isn't.", "Some of these results are doubtful; see the notes after them."], "note": "Its flat form's atoms differ in height by 1.2 Å, so that form isn't a level layer.", "energies_eV": {"heaped less flat, for the whole cluster (positive if flat is lower)": {"r²SCAN+rVV10": 1.29, "RPBE": 0.98, "PBEsol": 1.21}, "binding per atom, against lone adatoms": {"r²SCAN+rVV10": -0.21, "RPBE": -0.27, "PBEsol": -0.22}, "binding of the last atom, against a lone adatom": {"r²SCAN+rVV10": 0.1, "PBEsol": 0.07}, "energy per atom over the bulk metal": {"r²SCAN+rVV10": 0.43, "RPBE": 0.3, "PBEsol": 0.46}, "binding per atom, against free atoms": {"r²SCAN+rVV10": 4.01, "RPBE": 2.8, "PBEsol": 3.98}, "binding against two clusters, of 4 and 2 atoms": {"r²SCAN+rVV10": -0.3, "RPBE": -0.31, "PBEsol": -0.46}, "binding against two clusters, of 3 and 3 atoms": {"r²SCAN+rVV10": -2.05, "RPBE": -2.15, "PBEsol": -2.19}}, "agreement_on_the_sign": {"heaped less flat, for the whole cluster (positive if flat is lower)": "all 3 methods agree", "binding per atom, against lone adatoms": "all 3 methods agree"}, "structures_in_r²SCAN+rVV10": {"surface_cell_ang": [[10.95, 0.0], [-3.65, 10.32]], "flat": {"shape": "three-dimensional", "raised_atoms": 0, "distances_between_neighbours_ang": [2.75, 2.76, 2.76, 2.79, 2.82, 3.19], "each_atom's_nearest_in_the_slab_ang": ["W 2.60, W 2.65, W 2.71, O 2.90", "O 2.04", "W 2.65, W 2.66, W 2.68, O 2.80", "W 2.63, W 2.69, W 2.71, O 2.88, O 2.96", "W 2.58, W 2.63, W 2.66, O 2.77, O 2.96", "W 2.61, W 2.62, W 2.66, O 2.74"], "heights_over_the_clean_slab's_highest_atom_but_H_ang": [0.89, 2.0, 0.91, 0.93, 0.83, 0.83], "largest_move_of_a_slab_atom_but_H_ang": 0.09, "bader_charge_e": -1.32, "atoms'_Hirshfeld_moments_muB": [0.0, 0.0, 0.0, 0.0, 0.0, 0.0], "moment_of_the_cell_muB": 0.0, "work_function_eV": 3.95, "binding_within_the_cluster_lifted_off_and_frozen_eV": 6.88, "binding_of_that_frozen_cluster_to_the_slab_eV": 17.2, "distance_to_its_periodic_image_ang": 5.3, "atoms_from_its_middle_ang": ["Pd -1.08 -2.92 -0.18", "Pd 0.41 -0.87 0.93", "Pd 3.37 -0.41 -0.15", "Pd -2.08 -0.34 -0.13", "Pd -3.03 2.28 -0.24", "Pd 2.41 2.25 -0.24"], "nearest_slab_atoms_ang": ["O 0.72 -0.55 -1.06", "W -2.52 3.83 -2.24", "W -0.75 -1.36 -2.23", "W 2.96 3.81 -2.25", "W 1.17 1.11 -2.24", "W -1.62 1.20 -2.22", "W -4.31 1.07 -2.19", "W 0.21 -3.98 -2.22", "W 3.85 1.20 -2.21", "W 2.10 -1.50 -2.22", "W 4.74 -1.38 -2.24", "W -2.46 -4.09 -2.18", "W -3.40 -1.51 -2.19", "O -0.19 2.05 -1.05", "O -5.68 2.03 -1.02", "O -4.81 -0.60 -1.02", "O 1.67 -3.15 -1.05", "O -3.93 -3.19 -1.05", "O 4.40 4.60 -1.01", "O -1.04 4.64 -1.03", "W -5.16 3.67 -2.19", "W 0.32 3.69 -2.21"]}, "heaped": {"shape": "three-dimensional", "raised_atoms": 1, "distances_between_neighbours_ang": [2.56, 2.61, 2.63, 2.69, 2.76, 2.81, 2.84, 3.33], "each_atom's_nearest_in_the_slab_ang": ["O 2.06", "W 2.59, W 2.65, W 2.73, O 2.92", "O 3.57", "W 2.59, W 2.66, W 2.68, O 2.84", "W 2.59, W 2.65, W 2.65, O 2.76", "W 2.58, W 2.66, W 2.71, O 2.78"], "heights_over_the_clean_slab's_highest_atom_but_H_ang": [1.98, 0.91, 2.99, 0.9, 0.86, 0.85], "largest_move_of_a_slab_atom_but_H_ang": 0.13, "bader_charge_e": -1.1, "atoms'_Hirshfeld_moments_muB": [0.5, 0.0, 0.2, 0.0, 0.0, 0.0], "moment_of_the_cell_muB": 0.9, "work_function_eV": 4.59, "binding_within_the_cluster_lifted_off_and_frozen_eV": 9.52, "binding_of_that_frozen_cluster_to_the_slab_eV": 13.28, "distance_to_its_periodic_image_ang": 5.4, "atoms_from_its_middle_ang": ["Pd -0.58 -0.45 0.57", "Pd -1.92 -2.67 -0.50", "Pd 1.37 0.88 1.57", "Pd 2.56 -0.15 -0.52", "Pd 1.55 2.42 -0.55", "Pd -2.98 -0.03 -0.57"], "nearest_slab_atoms_ang": ["O -0.12 -0.33 -1.44", "W -2.46 1.44 -2.62", "W 3.04 1.43 -2.51", "W 0.35 1.34 -2.58", "W -1.57 -1.16 -2.58", "W 2.13 4.02 -2.59", "W -0.63 -3.74 -2.56", "W -4.22 -1.29 -2.54", "W 1.29 -1.28 -2.56", "W 3.93 -1.17 -2.58", "W -3.29 -3.87 -2.54", "O -1.07 2.27 -1.42", "O -5.62 -0.35 -1.38", "O 0.84 -2.93 -1.40", "O -4.76 -2.97 -1.40", "O 4.55 2.29 -1.37", "W -5.09 1.31 -2.55", "W -0.50 3.90 -2.55", "O 3.56 4.82 -1.38"]}}, "lone_adatom": {"binding_against_the_free_atom_eV": {"r²SCAN+rVV10": 4.22, "RPBE": 3.07, "PBEsol": 4.2}, "in_r²SCAN+rVV10": {"each_atom's_nearest_in_the_slab_ang": ["W 2.56, W 2.63, W 2.68, O 2.86"], "heights_over_the_clean_slab's_highest_atom_but_H_ang": [0.83], "largest_move_of_a_slab_atom_but_H_ang": 0.1, "bader_charge_e": -0.29, "atoms'_Hirshfeld_moments_muB": [0.0], "moment_of_the_cell_muB": 0.0, "work_function_eV": 4.75}}, "free_atom's_unpaired_electrons": {"r²SCAN+rVV10": 0.0, "RPBE": 0.0, "PBEsol": 0.0}, "bulk_metal_cohesive_energy_eV": {"r²SCAN+rVV10": 4.44, "RPBE": 3.09, "PBEsol": 4.44}, "clean_slab_in_r²SCAN+rVV10": {"work_function_eV": 5.13}, "other_runs": "Those of the lone adatom, the clean slab and the other references are in this pair's record of two atoms, and each smaller cluster's in its own.", "notes_on_the_results": {"doubts": ["With 4, 5 and 6 Pd a learned potential gave a lower structure that came too near its periodic image, such as an endless chain, so a larger cell may hold a lower and longer shape.", "With 3, 4 and 5 Pd a reacted structure lies lower in r²SCAN+rVV10, so the intact ones that the energies use are only metastable."]}, "run_times": ["relaxations with a learned potential, and not DFT, 5 runs (78 atoms): 1 to 34 s each on one shared H100.", "search for a cluster's structures on the learned potential PET-MAD-S v1.6.0 (78 atoms): 501 s on 8 vCPUs (AMD EPYC).", "search for a cluster's structures on the learned potential PET-OMat-S v1.0.0 (78 atoms): 312 s on 8 vCPUs (Intel Xeon).", "r²SCAN+rVV10 points of a first look at a cluster, in the DFT code, 10 runs (78 atoms): 11 to 12 s each on one H100.", "r²SCAN+rVV10 points of a first look at a cluster (first steps chosen on PET-MAD-S v1.6.0, corrected to them), in the DFT code, 9 runs (78 atoms): 18 to 25 s each on one H100.", "r²SCAN+rVV10 points of a first look at a cluster (first steps chosen on PET-OMat-S v1.0.0, corrected to them), in the DFT code, 5 runs (78 atoms): 18 to 22 s each on one H100.", "r²SCAN+rVV10 points that relax a cluster (first steps chosen on PET-OMat-S v1.0.0, corrected to them), in the DFT code, 2 runs (78 atoms): 23 to 34 s each on one H100.", "r²SCAN+rVV10 points that relax a cluster (first steps chosen on PET-MAD-S v1.6.0, corrected to them), in the DFT code (78 atoms): 18 s on one H100.", "r²SCAN+rVV10 points that relax a cluster, with the search for lower states (first steps chosen on PET-OMat-S v1.0.0, corrected to them), in the DFT code (78 atoms): 94 s on one H100.", "r²SCAN+rVV10 points that relax a cluster, with the search for lower states, in the DFT code (78 atoms): 55 s on one H100.", "r²SCAN+rVV10 points that relax a cluster, with the search for lower states (first steps chosen on PET-MAD-S v1.6.0, corrected to them), in the DFT code, 2 runs (78 atoms): 96 to 111 s each on one H100.", "RPBE points that relax a cluster, with the search for lower states, in the DFT code (78 atoms): 31 s on one H100.", "PBEsol points that relax a cluster, with the search for lower states, in the DFT code (78 atoms): 30 s on one H100.", "r²SCAN+rVV10 single points of a cluster lifted off its slab, with the search for lower states, in the DFT code, 2 runs (6 atoms): 15 to 16 s each on one H100.", "RPBE points that relax a cluster, with the search for lower states (first steps chosen on PET-MAD-S v1.6.0, corrected to them), in the DFT code (78 atoms): 42 s on one H100.", "PBEsol points that relax a cluster, with the search for lower states (first steps chosen on PET-MAD-S v1.6.0, corrected to them), in the DFT code (78 atoms): 41 s on one H100."]}